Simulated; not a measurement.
{"material": "P6₃mc InN(0001)A on P6₃mc CdS(10-10)", "family": "junctions of semiconductors and insulators", "design": {"substrate": "CdS", "film": "InN", "fit": 1}, "method": "One abrupt interface between two stoichiometric slabs in vacuum, at 0 K, with the film strained to the substrate. Indices are on the axes of each space group's standard setting. Each crystal was relaxed beforehand in r²SCAN+rVV10 in VASP. The learned potential PET-MAD ranked its faces and endings, and with D3 chose the arrangement, and but for magnetic metals and some other magnets set the film's thinning and inner displacements and each slab's far face, which DFT holds as they are. r²SCAN+rVV10 in our DFT code (PAW, 480 eV, dipole correction) relaxed up to 6 Å on each side of the interface, and the same atoms of each slab alone, for up to three pairs of endings. The values are those of the pair with the highest work of separation less the cost of its two cuts, which is the potential's less what the bare slabs gain in DFT. Band edges are those of the unstrained bulk crystals in HSE06, plus any spin–orbit shift, lined up by the atoms' potentials in each slab's middle, and followed to the interface along any field there. The spin–orbit shifts of InN are HSE06's own, on that build. They're how far the whole zone's edges move, against the mean potential, when the coupling is turned on. The spin–orbit shifts of CdS are from r²SCAN in VASP. A bare slab's levels follow its field only until a band edge reaches the Fermi level, but the dipole follows it all the way, as the joined cell's levels do.", "check_against_measurements": {"summary": "The valence offsets were compared with published measurements on 103 pairs, whatever face was measured, and the conduction offsets on 40, many of them derived from measured gaps. They were 0.91 and 0.93 eV off (root mean square). Half of the valence offsets were within 0.38 eV, but 19 missed by over 1 eV, and the worst by 3.9 eV. Sorted afterwards, those with a face that is said to be made neutral by a partly filled plane, or with a warning of a field, did no better than predicting no change, and those with a gap of over 6 eV were about 1.2 eV off. The work and the dipole are unchecked. About a fifth of the library was added after this comparison: most of its magnets, ordered alloys and semimetals, every crystal of over 24 atoms, and those with Pr, Nd or a noble gas.", "properties": {"valence offset": {"bar": "missed, with a mean error in a change of 0.92 eV, against a bar of 0.35 and 1.76 for predicting no change", "least_change_taken_as_resolved": "0.95 eV"}, "conduction offset": {"bar": "missed, with a mean error in a change of 0.70 eV, against a bar of 0.35 and 1.42 for predicting no change", "least_change_taken_as_resolved": "0.95 eV"}}}, "warnings": ["Nothing tests how far the two crystals would react in time, or whether this interface could be grown. Other faces, endings or oxygen contents can give very different values."], "caution": "Some of these results are doubtful; see the notes after them.", "substrate": {"formula": "CdS", "space_group": "P6_3mc", "lattice_lengths_A": [4.149, 4.149, 6.761], "face": "(10-10)", "cells_in_the_ending": 1, "outer_planes_before_relaxing": "CdS, CdS at 1.2 Å", "on_the_relaxed_bare_face": "each element's outermost atom lies at a depth of 0.0 Å for S and 0.8 Å for Cd", "hse06_gap_eV": 2.19, "r2scan_rvv10_gap_without_spin_orbit_coupling_eV": 1.59, "spin_orbit_coupling_included": true, "bare_ionisation_energy_eV": 6.74, "bare_electron_affinity_eV": 4.55}, "film": {"formula": "InN", "space_group": "P6_3mc", "lattice_lengths_A": [3.54, 3.54, 5.723], "face": "(0001)A", "cells_in_the_ending": 4, "outer_planes_before_relaxing": "In₃, N₄ at 0.7 Å, In₄ at 2.9 Å", "on_the_relaxed_bare_face": "each element's outermost atom lies at a depth of 0.0 Å for In and 0.3 Å for N", "note": "The lattice lengths are the unstrained crystal's, and the bare levels the strained film's.", "hse06_gap_eV": 0.68, "r2scan_rvv10_gap_without_spin_orbit_coupling_eV": 0.04, "spin_orbit_coupling_included": true, "bare_ionisation_energy_eV": null, "bare_electron_affinity_eV": null}, "fit": "8 cells of InN(0001)A on 3 of CdS(10-10), with [11-20] along [0001], in 84.2 Å² and 200 atoms; the film is strained by +1.5% and −4.5% in the plane and +1.2% along its normal", "values": {"valence_offset_eV": 0.74, "conduction_offset_eV": -0.77, "work_of_separation_J_per_m2": 1.21, "shortest_distance_across_A": 2.19, "interface_dipole_eV": -1.17, "alignment": "straddling (type I), with the lower conduction edge in InN and the higher valence edge in InN"}, "standard_errors": {"work_of_separation_J_per_m2": 0.11, "valence_offset_eV": 0.09, "conduction_offset_eV": 0.09, "interface_dipole_eV": 0.67, "shortest_distance_across_A": 0.23}, "definitions": {"valence_offset_eV": "The film's valence edge less the substrate's.", "conduction_offset_eV": "The film's conduction edge less the substrate's.", "work_of_separation_J_per_m2": "The energy to part the interface into two relaxed slabs, with the film still strained.", "shortest_distance_across_A": "The shortest distance between an atom of the substrate and one of the film.", "interface_dipole_eV": "How far joining raises the film's levels against the substrate's, from where a common vacuum level puts them.", "standard_errors": "Rough allowances for tied endings, a field in a slab, charge in r²SCAN's bands or a semimetal's gap on the k-mesh. They aren't statistical, and leave out the method's own error."}, "search": ["the learned potential PET-MAD, with D3's dispersion, relaxed 32 placings of 2 pairs of endings, and has a work of separation of 1.17 J/m² for this one", "CdS ends, before relaxing and in one cell of its face, in CdS, CdS at 1.2 Å", "InN(0001)A is made neutral by a partly filled outer plane, and ends, before relaxing and in 4 cells of its face, in In₃, N₄ at 0.7 Å, In₄ at 2.9 Å"], "other_endings": ["in the same DFT with InN ending in N, In₄ at 2.2 Å, N₄ at 2.9 Å, which ranks 0.09 J/m² behind: valence offset +0.62 eV, conduction offset −0.89 eV, dipole +0.16 eV and work of separation 1.00 J/m², with N–S nearest across (its joined cell's furthest atom, of N, moved 2.01 Å; less sure, for a field in a slab, next to no gap in the joined cell, a rearranged joined cell and a rearranged bare slab)", "another pair of endings ties with the first, in this ranking or in the potential's alone, so its values could have come first"], "bonding": "shortest distance across 2.19 Å (N–Cd, the film's atom first); contacts within 1.17 times their covalent radii and 0.7 Å of both atoms' shortest: N–Cd 3.6 per nm² at 2.19–2.23 Å, In–S 3.6 per nm² at 2.56–2.60 Å", "structure": {"cell_A": [[0.0, 6.761, 0.0], [-12.448, 0.0, 0.0], [0.0, 0.0, 57.6]], "symbols": "Cd S Cd S Cd S Cd S Cd S Cd S Cd S Cd S Cd S Cd S Cd S Cd S Cd S Cd S Cd S Cd S Cd S Cd S Cd S Cd S Cd S Cd S Cd S Cd S Cd S Cd S Cd S Cd S Cd S Cd S Cd S Cd S Cd S Cd S Cd S Cd S In N N N N In In In In N N N N In In In In N N N N In In In In N N N N In In In In N N N N In In In In N N N N In In In In N N N N In In In In N N N N In In In In N N N N In In In In N N N N In In In In N N N N In In In In N N N N In In In In N N N N In In In In N N N N In In In In N N N N In In In In N N N N In In In", "substrate_atoms": 72, "positions_from_the_learned_potential_A": [[-6.22, 6.3, 7.6], [-6.22, 4.02, 6.85], [-8.3, 3.36, 8.09], [-8.3, 0.77, 8.24], [-4.15, 6.71, 10.66], [-4.15, 4.18, 10.56], [-6.22, 3.38, 11.78], [-6.22, 0.84, 11.78], [-6.22, 0.0, 14.18], [-6.22, 4.22, 14.18], [-8.3, 3.38, 15.38], [-8.3, 0.84, 15.38], [-4.15, 0.0, 17.77], [-4.15, 4.22, 17.77], [-6.22, 3.38, 18.97], [-6.22, 0.84, 18.97], [-6.22, 0.0, 21.37], [-6.22, 4.22, 21.37], [-8.26, 3.43, 22.62], [-8.3, 0.87, 22.48], [-4.29, 6.63, 24.8], [-4.38, 4.14, 25.08], [-6.17, 2.61, 28.05], [-6.28, 0.74, 26.08], [-2.07, 6.3, 7.6], [-2.07, 4.02, 6.85], [-4.15, 3.36, 8.09], [-4.15, 0.77, 8.24], [-12.45, 6.71, 10.66], [-12.45, 4.18, 10.56], [-2.07, 3.38, 11.78], [-2.07, 0.84, 11.78], [-2.07, 0.0, 14.18], [-2.07, 4.22, 14.18], [-4.15, 3.38, 15.38], [-4.15, 0.84, 15.38], [-0.0, 0.0, 17.77], [-0.0, 4.22, 17.77], [-2.07, 3.38, 18.97], [-2.07, 0.84, 18.97], [-2.07, 0.0, 21.37], [-2.07, 4.22, 21.37], [-4.19, 3.44, 22.62], [-4.15, 0.87, 22.5], [-0.0, 6.7, 25.06], [-12.43, 4.17, 24.89], [-2.19, 3.19, 25.38], [-2.19, 0.79, 25.93], [-10.37, 6.3, 7.6], [-10.37, 4.02, 6.85], [-12.45, 3.36, 8.09], [-12.45, 0.77, 8.24], [-8.3, 6.71, 10.66], [-8.3, 4.18, 10.56], [-10.37, 3.38, 11.78], [-10.37, 0.84, 11.78], [-10.37, 0.0, 14.18], [-10.37, 4.22, 14.18], [-12.45, 3.38, 15.38], [-12.45, 0.84, 15.38], [-8.3, 0.0, 17.77], [-8.3, 4.22, 17.77], [-10.37, 3.38, 18.97], [-10.37, 0.84, 18.97], [-10.37, 0.0, 21.37], [-10.37, 4.22, 21.37], [-0.0, 3.31, 22.41], [-12.45, 0.79, 22.62], [-8.18, 6.56, 24.74], [-8.07, 4.09, 25.09], [-10.26, 3.11, 25.37], [-10.23, 0.72, 25.93], [-0.63, 1.02, 50.75], [-0.02, 6.23, 49.26], [-9.31, 4.37, 48.97], [-12.44, 2.55, 49.24], [-9.24, 1.04, 49.06], [-8.26, 2.69, 48.28], [-11.38, 4.41, 48.81], [-8.24, 6.08, 48.5], [-11.18, 1.01, 48.34], [-8.18, 2.72, 46.17], [-11.36, 4.41, 46.48], [-8.19, 6.08, 46.29], [-11.3, 1.02, 46.21], [-12.38, 6.06, 45.57], [-9.35, 4.42, 45.63], [-12.4, 2.74, 45.6], [-9.26, 1.0, 45.56], [-12.42, 6.1, 43.43], [-9.31, 4.41, 43.43], [-12.42, 2.72, 43.43], [-9.31, 1.03, 43.43], [-8.22, 2.72, 42.69], [-11.33, 4.41, 42.69], [-8.22, 6.1, 42.69], [-11.33, 1.03, 42.69], [-8.2, 2.72, 40.53], [-11.31, 4.41, 40.53], [-8.2, 6.1, 40.53], [-11.31, 1.03, 40.53], [-12.41, 6.1, 39.8], [-9.29, 4.41, 39.8], [-12.41, 2.72, 39.8], [-9.29, 1.03, 39.8], [-12.42, 6.1, 37.64], [-9.31, 4.41, 37.64], [-12.42, 2.72, 37.64], [-9.31, 1.03, 37.64], [-8.22, 2.72, 36.9], [-11.33, 4.41, 36.9], [-8.22, 6.1, 36.9], [-11.33, 1.03, 36.9], [-8.2, 2.72, 34.74], [-11.31, 4.41, 34.74], [-8.2, 6.1, 34.74], [-11.31, 1.03, 34.74], [-12.41, 6.1, 34.01], [-9.29, 4.41, 34.01], [-12.41, 2.72, 34.01], [-9.29, 1.03, 34.01], [-12.41, 6.11, 31.89], [-9.29, 4.38, 31.82], [-12.42, 2.79, 31.85], [-9.32, 1.01, 31.85], [-8.21, 2.66, 31.09], [-11.32, 4.49, 31.07], [-8.2, 6.09, 31.16], [-11.37, 1.05, 31.14], [-8.21, 2.56, 28.89], [-11.25, 4.58, 28.89], [-8.18, 6.08, 28.95], [-11.42, 1.12, 29.06], [-9.25, 4.32, 28.51], [-12.38, 2.88, 28.58], [-9.49, 0.91, 28.41], [-6.86, 4.4, 50.75], [-6.24, 2.85, 49.26], [-3.09, 0.99, 48.97], [-6.21, 5.94, 49.24], [-3.01, 4.42, 49.06], [-2.03, 6.07, 48.28], [-5.16, 1.03, 48.81], [-2.02, 2.7, 48.5], [-4.95, 4.39, 48.34], [-1.96, 6.1, 46.17], [-5.13, 1.03, 46.48], [-1.97, 2.7, 46.29], [-5.08, 4.4, 46.21], [-6.15, 2.68, 45.57], [-3.13, 1.04, 45.63], [-6.18, 6.12, 45.6], [-3.04, 4.38, 45.56], [-6.19, 2.72, 43.43], [-3.08, 1.03, 43.43], [-6.19, 6.1, 43.43], [-3.08, 4.41, 43.43], [-1.99, 6.1, 42.69], [-5.1, 1.03, 42.69], [-1.99, 2.72, 42.69], [-5.1, 4.41, 42.69], [-1.98, 6.1, 40.53], [-5.09, 1.03, 40.53], [-1.98, 2.72, 40.53], [-5.09, 4.41, 40.53], [-6.18, 2.72, 39.8], [-3.07, 1.03, 39.8], [-6.18, 6.1, 39.8], [-3.07, 4.41, 39.8], [-6.19, 2.72, 37.64], [-3.08, 1.03, 37.64], [-6.19, 6.1, 37.64], [-3.08, 4.41, 37.64], [-1.99, 6.1, 36.9], [-5.1, 1.03, 36.9], [-1.99, 2.72, 36.9], [-5.1, 4.41, 36.9], [-1.98, 6.1, 34.74], [-5.09, 1.03, 34.74], [-1.98, 2.72, 34.74], [-5.09, 4.41, 34.74], [-6.18, 2.72, 34.01], [-3.07, 1.03, 34.01], [-6.18, 6.1, 34.01], [-3.07, 4.41, 34.01], [-6.21, 2.69, 31.84], [-3.06, 1.01, 31.87], [-6.19, 6.11, 31.85], [-3.14, 4.4, 31.84], [-1.95, 6.07, 31.13], [-5.07, 1.03, 31.12], [-2.0, 2.72, 31.21], [-5.17, 4.39, 31.09], [-1.91, 5.96, 29.02], [-4.94, 1.01, 29.0], [-1.99, 2.72, 28.97], [-5.22, 4.4, 28.88], [-2.9, 0.89, 28.42], [-6.16, 6.19, 28.25], [-3.17, 4.43, 28.58]], "relaxed_positions_A": [[-6.22, 6.3, 7.6], [-6.22, 4.02, 6.85], [-8.3, 3.36, 8.09], [-8.3, 0.77, 8.24], [-4.15, 6.71, 10.66], [-4.15, 4.18, 10.56], [-6.22, 3.38, 11.78], [-6.22, 0.84, 11.78], [-6.22, 0.0, 14.18], [-6.22, 4.22, 14.18], [-8.3, 3.38, 15.38], [-8.3, 0.84, 15.38], [-4.15, 0.0, 17.77], [-4.15, 4.22, 17.77], [-6.22, 3.38, 18.97], [-6.22, 0.84, 18.97], [-6.22, 0.0, 21.37], [-6.22, 4.22, 21.37], [-8.26, 3.42, 22.64], [-8.3, 0.87, 22.47], [-4.3, 6.63, 24.8], [-4.39, 4.13, 25.08], [-6.16, 2.62, 28.07], [-6.28, 0.76, 26.07], [-2.07, 6.3, 7.6], [-2.07, 4.02, 6.85], [-4.15, 3.36, 8.09], [-4.15, 0.77, 8.24], [-12.45, 6.71, 10.66], [-12.45, 4.18, 10.56], [-2.07, 3.38, 11.78], [-2.07, 0.84, 11.78], [-2.07, 0.0, 14.18], [-2.07, 4.22, 14.18], [-4.15, 3.38, 15.38], [-4.15, 0.84, 15.38], [0.0, 0.0, 17.77], [0.0, 4.22, 17.77], [-2.07, 3.38, 18.97], [-2.07, 0.84, 18.97], [-2.07, 0.0, 21.37], [-2.07, 4.22, 21.37], [-4.19, 3.43, 22.64], [-4.15, 0.88, 22.49], [-0.0, 6.7, 25.09], [-12.45, 4.17, 24.91], [-2.2, 3.18, 25.41], [-2.2, 0.78, 25.91], [-10.37, 6.3, 7.6], [-10.37, 4.02, 6.85], [-12.45, 3.36, 8.09], [-12.45, 0.77, 8.24], [-8.3, 6.71, 10.66], [-8.3, 4.18, 10.56], [-10.37, 3.38, 11.78], [-10.37, 0.84, 11.78], [-10.37, 0.0, 14.18], [-10.37, 4.22, 14.18], [-12.45, 3.38, 15.38], [-12.45, 0.84, 15.38], [-8.3, 0.0, 17.77], [-8.3, 4.22, 17.77], [-10.37, 3.38, 18.97], [-10.37, 0.84, 18.97], [-10.37, 0.0, 21.37], [-10.37, 4.22, 21.37], [-0.0, 3.32, 22.45], [-12.45, 0.79, 22.62], [-8.18, 6.58, 24.75], [-8.07, 4.1, 25.09], [-10.26, 3.14, 25.42], [-10.24, 0.73, 25.92], [-0.63, 1.02, 50.75], [-0.02, 6.23, 49.26], [-9.31, 4.37, 48.97], [-12.43, 2.55, 49.24], [-9.24, 1.03, 49.07], [-8.25, 2.69, 48.29], [-11.38, 4.41, 48.82], [-8.24, 6.08, 48.5], [-11.18, 1.01, 48.35], [-8.18, 2.72, 46.17], [-11.36, 4.41, 46.49], [-8.19, 6.08, 46.29], [-11.3, 1.02, 46.22], [-12.37, 6.06, 45.58], [-9.35, 4.42, 45.64], [-12.4, 2.74, 45.61], [-9.26, 1.0, 45.56], [-12.42, 6.1, 43.43], [-9.3, 4.41, 43.43], [-12.42, 2.72, 43.43], [-9.3, 1.02, 43.43], [-8.21, 2.72, 42.7], [-11.33, 4.41, 42.7], [-8.21, 6.1, 42.7], [-11.33, 1.02, 42.7], [-8.2, 2.71, 40.54], [-11.31, 4.4, 40.54], [-8.2, 6.09, 40.54], [-11.31, 1.02, 40.54], [-12.4, 6.09, 39.8], [-9.29, 4.4, 39.8], [-12.4, 2.71, 39.8], [-9.29, 1.02, 39.8], [-12.42, 6.1, 37.64], [-9.3, 4.41, 37.64], [-12.42, 2.72, 37.64], [-9.3, 1.02, 37.64], [-8.21, 2.72, 36.91], [-11.33, 4.41, 36.91], [-8.21, 6.1, 36.91], [-11.33, 1.02, 36.91], [-8.2, 2.71, 34.75], [-11.31, 4.4, 34.75], [-8.2, 6.09, 34.75], [-11.31, 1.02, 34.75], [-12.4, 6.09, 34.01], [-9.29, 4.4, 34.01], [-12.4, 2.71, 34.01], [-9.29, 1.02, 34.01], [-12.41, 6.1, 31.89], [-9.29, 4.38, 31.82], [-12.42, 2.79, 31.85], [-9.32, 1.01, 31.85], [-8.21, 2.66, 31.09], [-11.31, 4.48, 31.07], [-8.2, 6.09, 31.16], [-11.37, 1.04, 31.14], [-8.21, 2.57, 28.89], [-11.26, 4.58, 28.86], [-8.18, 6.08, 28.95], [-11.42, 1.11, 29.04], [-9.24, 4.33, 28.49], [-12.38, 2.87, 28.55], [-9.48, 0.92, 28.4], [-6.86, 4.4, 50.75], [-6.24, 2.85, 49.26], [-3.08, 0.99, 48.97], [-6.21, 5.93, 49.24], [-3.01, 4.41, 49.07], [-2.03, 6.07, 48.29], [-5.16, 1.03, 48.82], [-2.02, 2.7, 48.5], [-4.95, 4.39, 48.35], [-1.96, 6.1, 46.17], [-5.13, 1.03, 46.49], [-1.97, 2.7, 46.29], [-5.08, 4.4, 46.22], [-6.15, 2.68, 45.58], [-3.12, 1.04, 45.64], [-6.18, 6.12, 45.61], [-3.04, 4.38, 45.56], [-6.19, 2.72, 43.43], [-3.08, 1.02, 43.43], [-6.19, 6.1, 43.43], [-3.08, 4.41, 43.43], [-1.99, 6.1, 42.7], [-5.1, 1.02, 42.7], [-1.99, 2.72, 42.7], [-5.1, 4.41, 42.7], [-1.98, 6.09, 40.54], [-5.09, 1.02, 40.54], [-1.98, 2.71, 40.54], [-5.09, 4.4, 40.54], [-6.18, 2.71, 39.8], [-3.07, 1.02, 39.8], [-6.18, 6.09, 39.8], [-3.07, 4.4, 39.8], [-6.19, 2.72, 37.64], [-3.08, 1.02, 37.64], [-6.19, 6.1, 37.64], [-3.08, 4.41, 37.64], [-1.99, 6.1, 36.91], [-5.1, 1.02, 36.91], [-1.99, 2.72, 36.91], [-5.1, 4.41, 36.91], [-1.98, 6.09, 34.75], [-5.09, 1.02, 34.75], [-1.98, 2.71, 34.75], [-5.09, 4.4, 34.75], [-6.18, 2.71, 34.01], [-3.07, 1.02, 34.01], [-6.18, 6.09, 34.01], [-3.07, 4.4, 34.01], [-6.2, 2.7, 31.85], [-3.05, 1.0, 31.87], [-6.18, 6.1, 31.85], [-3.14, 4.4, 31.84], [-1.95, 6.07, 31.12], [-5.06, 1.03, 31.12], [-2.0, 2.72, 31.19], [-5.16, 4.39, 31.09], [-1.88, 5.97, 29.0], [-4.94, 1.01, 29.0], [-2.0, 2.73, 28.95], [-5.21, 4.42, 28.87], [-2.91, 0.9, 28.41], [-6.16, 6.2, 28.25], [-3.15, 4.44, 28.55]], "largest_force_eV_per_A": 0.034}, "notes_on_the_results": {"warnings": ["The slab of InN carries a field, by which its levels are put 0.40 eV lower at the interface than in its middle. The values are less sure for that.", "InN's bare levels, and so the dipole, are those of its partly filled plane, and may be far from a real surface's. So may the line-up, where the crystals hardly bond.", "r²SCAN all but closes InN's gap, so its edges are less sure.", "The joined cell has next to no gap in r²SCAN, so the offsets depend on how the states there are filled.", "The joined cell has rearranged, moving an atom of Cd in CdS by 2.1 Å, and another search could end elsewhere.", "The crystals have begun to react or mix, and the values include that. These atoms have lost at least half of their shortest bonds to their own crystal, and are bonded to the other: 1 Cd of CdS (from S to N).", "The comparison with measurements had no search of the whole zone, and took every spin–orbit shift from r²SCAN, so it doesn't test how the edges of InN are found here."], "why_null": "Values of bare_ionisation_energy_eV and bare_electron_affinity_eV that aren't known to be sound are left out."}, "run_times": ["structure search with the learned potential PET-MAD and D3 (200 atoms): 495 s on 16 vCPUs (AMD EPYC).", "r²SCAN+rVV10 potentials and edges of a bulk crystal in our DFT code, 2 runs (4 atoms): 4 to 5 s each on 16 vCPUs (AMD EPYC, Intel Xeon).", "HSE06 band edges of a bulk crystal in our DFT code, 2 runs (4 atoms): 6 to 23 s each on 16 vCPUs (AMD EPYC, Intel Xeon).", "r²SCAN+rVV10 relaxation of a slab in our DFT code, 5 runs (72 to 200 atoms): 64 to 899 s each on 16 vCPUs (AMD EPYC, Intel Xeon).", "r²SCAN+rVV10 single point of a slab in our DFT code, 5 runs (72 to 200 atoms): 57 to 647 s each on 16 vCPUs (AMD EPYC, Intel Xeon).", "HSE06 band edges of CdS, at listed points and over the zone, in our DFT code (4 atoms): 12 s on 16 vCPUs (AMD EPYC).", "HSE06 band edges of InN, at listed points and over the zone, in our DFT code (4 atoms): 10 s on 16 vCPUs (AMD EPYC).", "HSE06 band edges of InN over the zone, without and with spin–orbit coupling, each started from r²SCAN, in our DFT code (4 atoms): 100 s on 16 vCPUs (Intel Xeon)."]}